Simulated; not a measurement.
{"formula": "CsRbPo5", "space_group": "Cm", "property": "orbital make-up of the electronic states", "method": {"name": "r²SCAN+rVV10, with Löwdin's projections of the states", "program": "our DFT code", "known_error": "In our tests on 61 crystals, our DFT code and VASP agreed within 0.05 eV on a centre and 1 point on a share nine times in ten, but another choice of orbitals often changes a share by 10 to 60% of itself, and typically moves a centre by 0.1 eV, or by 0.3 for an early metal's d and 0.7 for a metal's p."}, "notes": ["Our DFT code projects the states on free atoms' orbitals, made orthogonal by Löwdin's method, and our own script averages over energy, so counts and shares are approximate.", "A shell's centre is the mean energy of the middle 80% of its filled states, over all its element's atoms, and its marks are the means around their 10% and 90% points. Its count includes its share of the bonds, so a formally empty shell has one too.", "Energies are from the Fermi level, and states are counted down to −17 eV. A shell may have gaps between its marks, so its centre is a mean and needn't be a level. Weight in a distant band can pull a mark far out, and the centre too.", "Densities of states are of both spins, and are converged to about 5%, except beside narrow peaks and in dips. Those at the Fermi level are averaged over about 0.1 eV, so beside a steep edge they take in its tail.", "The empty d shells of Cs and Rb aren't projected on, though those of Ca, Sr and Ba are. So the other atoms' figures take in part of that weight, and can read up to about a fifth higher than they would beside one of those three.", "The rest of the states lies in shells that aren't named, such as most elements' outer s, or in no orbital, as between the atoms. Most metals' empty p shells aren't projected on, so their neighbours' counts and shares take in part of that weight.", "These states are calculated without spin–orbit coupling, which would split Cs 5p, Po 6p and Rb 4p.", "The remaining notes are on the crystal's structure and ground state.", "Nearly all the compounds of Po from which the hull is built are copies of like elements' compounds, so a missing competing phase is likelier than usual."], "caution": "The crystal's structure or ground state is in some doubt; see the notes after the results.", "structure": {"cell": {"a": 11.999, "b": 9.44, "c": 6.129, "beta": 119.06}, "sites": [["Cs", "2a", 0, 0, 0], ["Rb", "2a", 0.3724, 0, 0.7295], ["Po", "2a", 0.6861, 0, 0.3635], ["Po", "4b", 0.0886, 0.2566, 0.5902], ["Po", "4b", 0.2888, 0.2528, 0.1528]], "relaxed_in": "r²SCAN+rVV10", "starting_structure": "a guess, made by putting other elements into another crystal's structure, with its cell estimated from like compounds, by learned potentials and a fit to DFT's volumes"}, "values": {"filled_shells": {"Cs 5p": {"electrons_per_atom": 6.0, "centre_eV": -9.02, "lower_mark_eV": -9.1, "upper_mark_eV": -9.0}, "Rb 4p": {"electrons_per_atom": 6.0, "centre_eV": -11.82, "lower_mark_eV": -11.9, "upper_mark_eV": -11.7}, "Po 6p": {"electrons_per_atom": 4.3, "centre_eV": -2.39, "lower_mark_eV": -4.6, "upper_mark_eV": -0.8}}, "states_at_the_fermi_level_per_eV_per_atom": 0.055, "mean_states_per_eV_per_atom_in_ranges_from_the_fermi_level": {"−1.5 to 0 eV": 0.65, "−0.3 to 0 eV": 0.09, "0 to 0.3 eV": 0.14, "0 to 1.5 eV": 0.34}, "shares_at_the_fermi_level_percent": {"Po 6p": 94, "the rest": 6}, "states_at_the_fermi_level_per_eV_per_atom_of_its_element": {"Po 6p": 0.072}}, "ground_state": {"method": "r²SCAN+rVV10", "program": "our DFT code", "energy_above_hull_meV_per_atom": 2, "magnetic_order": "none"}, "notes_on_the_results": {"notes": ["Within 1.5 eV of the Fermi level the density of states, per eV and atom and averaged over about 0.1 eV, is highest (1.10) at −1.15 eV. It stays above half of that from −2.53 to −0.53 eV, which reaches beyond those 1.5 eV. Within 1.5 eV of the Fermi level it is lowest (0.044) at −0.05 eV.", "The remaining notes are on the crystal's structure and ground state.", "The ground state's bands, in r²SCAN+rVV10, touch or overlap only slightly, and that functional can close a real gap.", "Spin–orbit coupling takes the ground state's density of states at the Fermi level from 0.05 to 0.08 per eV per atom."]}, "run_times": {"this_property": ["Our DFT code, r²SCAN+rVV10 single point with density of states (7 atoms, 175 k-points, 1,200-point k-mesh for the density of states): 2.0 min on 16 vCPUs (Intel Xeon)."]}}